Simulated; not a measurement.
{"material": "C2/m In₂Si₂O₇(110) on P4/nmm TmOI(001)", "family": "junctions of semiconductors and insulators", "design": {"substrate": "TmOI", "film": "In2Si2O7", "fit": 1}, "method": "One abrupt interface between two stoichiometric slabs in vacuum, at 0 K, with the film strained to the substrate. Indices are on the axes of each space group's standard setting. Each crystal was relaxed beforehand in r²SCAN+rVV10 in VASP. The learned potential PET-MAD ranked its faces and endings, and with D3 chose the arrangement, and but for magnetic metals and some other magnets set the film's thinning and inner displacements and each slab's far face, which DFT holds as they are. r²SCAN+rVV10 in our DFT code (PAW, 480 eV, dipole correction) relaxed up to 6 Å on each side of the interface, and the same atoms of each slab alone, for up to three pairs of endings. The values are those of the pair with the highest work of separation less the cost of its two cuts, which is the potential's less what the bare slabs gain in DFT. Band edges are those of the unstrained bulk crystals in HSE06, plus any spin–orbit shift from r²SCAN in VASP, lined up by the atoms' potentials in each slab's middle, and followed to the interface along any field there.", "check_against_measurements": {"summary": "The valence offsets were compared with published measurements on 103 pairs, whatever face was measured, and the conduction offsets on 40, many of them derived from measured gaps. They were 0.91 and 0.93 eV off (root mean square). Half of the valence offsets were within 0.38 eV, but 19 missed by over 1 eV, and the worst by 3.9 eV. Sorted afterwards, those with a face that is said to be made neutral by a partly filled plane, or with a warning of a field, did no better than predicting no change, and those with a gap of over 6 eV were about 1.2 eV off. The work and the dipole are unchecked. About a fifth of the library was added after this comparison: most of its magnets, ordered alloys and semimetals, every crystal of over 24 atoms, and those with Pr, Nd or a noble gas.", "properties": {"valence offset": {"bar": "missed, with a mean error in a change of 0.92 eV, against a bar of 0.35 and 1.76 for predicting no change", "least_change_taken_as_resolved": "0.95 eV"}, "conduction offset": {"bar": "missed, with a mean error in a change of 0.70 eV, against a bar of 0.35 and 1.42 for predicting no change", "least_change_taken_as_resolved": "0.95 eV"}}}, "known_limit": "Where our DFT code holds a lanthanide's 4f shell in the core, it uses pslibrary's PAW files with an added f projector. That projector was set by agreement with VASP, so a repeat in VASP isn't wholly independent.", "warnings": ["The 4f electrons of Tm are held in the core, as for a trivalent atom, by pslibrary's PAW files with an added f projector that was set by agreement with VASP.", "Nothing tests how far the two crystals would react in time, or whether this interface could be grown. Other faces, endings or oxygen contents can give very different values."], "substrate": {"formula": "TmOI", "space_group": "P4/nmm", "lattice_lengths_A": [3.853, 3.853, 9.14], "face": "(001)", "cells_in_the_ending": 1, "outer_planes_before_relaxing": "I, Tm at 1.9 Å, O₂ at 3.0 Å", "on_the_relaxed_bare_face": "each element's outermost atom lies at a depth of 0.0 Å for I, 1.9 Å for Tm and 2.9 Å for O", "hse06_gap_eV": 4.01, "r2scan_rvv10_gap_without_spin_orbit_coupling_eV": 3.72, "spin_orbit_coupling_included": true, "bare_ionisation_energy_eV": 6.48, "bare_electron_affinity_eV": 2.47}, "film": {"formula": "In2Si2O7", "space_group": "C2/m", "lattice_lengths_A": [6.643, 8.621, 4.704], "face": "(110)", "cells_in_the_ending": 1, "outer_planes_before_relaxing": "O₂, In at 0.4 Å, Si at 0.9 Å, O at 1.6 Å", "on_the_relaxed_bare_face": "each element's outermost atom lies at a depth of 0.0 Å for O, 0.7 Å for In and 1.0 Å for Si", "note": "The lattice lengths are the unstrained crystal's, and the bare levels the strained film's.", "hse06_gap_eV": 4.78, "r2scan_rvv10_gap_without_spin_orbit_coupling_eV": 3.6, "spin_orbit_coupling_included": true, "bare_ionisation_energy_eV": 9.03, "bare_electron_affinity_eV": 4.25}, "fit": "3 cells of In₂Si₂O₇(110) on 5 of TmOI(001), with [1-10] along [110], in 74.2 Å² and 192 atoms; the film is strained by +2.0% and −4.4% in the plane and +1.5% along its normal", "values": {"valence_offset_eV": -2.21, "conduction_offset_eV": -1.45, "work_of_separation_J_per_m2": 0.31, "shortest_distance_across_A": 3.31, "interface_dipole_eV": 0.33, "alignment": "staggered (type II), with the lower conduction edge in In₂Si₂O₇ and the higher valence edge in TmOI"}, "standard_errors": {}, "definitions": {"valence_offset_eV": "The film's valence edge less the substrate's.", "conduction_offset_eV": "The film's conduction edge less the substrate's.", "work_of_separation_J_per_m2": "The energy to part the interface into two relaxed slabs, with the film still strained.", "shortest_distance_across_A": "The shortest distance between an atom of the substrate and one of the film.", "interface_dipole_eV": "How far joining raises the film's levels against the substrate's, from where a common vacuum level puts them."}, "search": ["the learned potential PET-MAD, with D3's dispersion, relaxed 32 placings, and has a work of separation of 0.30 J/m² for this one", "TmOI ends, before relaxing and in one cell of its face, in I, Tm at 1.9 Å, O₂ at 3.0 Å", "In₂Si₂O₇ ends, before relaxing and in one cell of its face, in O₂, In at 0.4 Å, Si at 0.9 Å, O at 1.6 Å", "the potential has no spin, and was given Y in place of Tm"], "other_endings": [], "bonding": "shortest distance across 3.31 Å (O–I, the film's atom first); contacts within 1.17 times their covalent radii and 0.7 Å of both atoms' shortest: none", "structure": {"cell_A": [[3.853, 3.853, 0.0], [-11.558, 7.705, 0.0], [0.0, 0.0, 51.2]], "symbols": "I Tm O O Tm I I Tm O O Tm I I Tm O O Tm I I Tm O O Tm I I Tm O O Tm I I Tm O O Tm I I Tm O O Tm I I Tm O O Tm I I Tm O O Tm I I Tm O O Tm I O O In Si O O O Si In O O O O In Si O O O Si In O O O O In Si O O O Si In O O O O In Si O O O Si In O O O O In Si O O O Si In O O O O In Si O O O Si In O O O O In Si O O O Si In O O O O In Si O O O Si In O O O O In Si O O O Si In O O O O In Si O O O Si In O O O O In Si O O O Si In O O O O In Si O O O Si In O O", "substrate_atoms": 60, "positions_from_the_learned_potential_A": [[-5.78, 7.7, 6.59], [-7.7, 9.63, 8.51], [-7.7, 7.7, 9.62], [-5.78, 9.63, 9.62], [-5.78, 7.71, 10.73], [-7.71, 9.63, 12.63], [-5.78, 7.71, 15.86], [-7.7, 9.64, 17.79], [-7.7, 7.71, 18.9], [-5.78, 9.64, 18.9], [-5.78, 7.71, 20.02], [-7.68, 9.61, 21.95], [-1.93, 3.85, 6.59], [-3.85, 5.78, 8.51], [-3.85, 3.85, 9.62], [-1.93, 5.78, 9.62], [-1.93, 3.85, 10.73], [-3.85, 5.78, 12.63], [-1.93, 3.85, 15.86], [-3.85, 5.78, 17.79], [-3.85, 3.86, 18.9], [-1.93, 5.78, 18.9], [-1.92, 3.85, 20.02], [-3.89, 5.79, 21.9], [-1.93, 7.7, 6.59], [-7.7, 5.78, 8.51], [-3.85, 7.7, 9.62], [-5.78, 5.78, 9.62], [-5.78, 3.85, 10.73], [-7.71, 5.78, 12.63], [-5.78, 3.85, 15.86], [-7.71, 5.78, 17.79], [-3.85, 7.71, 18.9], [-5.78, 5.78, 18.89], [-5.78, 3.87, 20.01], [-7.71, 5.8, 21.91], [-9.63, 7.7, 6.59], [0.0, 1.92, 8.51], [-7.7, 11.56, 9.62], [-9.63, 9.63, 9.62], [-9.63, 7.71, 10.73], [-0.0, 1.93, 12.63], [-9.63, 7.71, 15.86], [0.0, 1.93, 17.8], [-7.7, 11.55, 18.9], [-9.62, 9.63, 18.9], [-9.62, 7.71, 20.02], [0.03, 1.94, 21.87], [1.93, 3.85, 6.59], [0.0, 5.78, 8.51], [0.0, 3.85, 9.62], [-1.93, 1.92, 9.62], [1.93, 3.85, 10.73], [-0.0, 5.78, 12.63], [1.93, 3.85, 15.86], [-0.0, 5.79, 17.79], [0.0, 3.86, 18.88], [-1.93, 1.93, 18.89], [1.92, 3.86, 20.01], [-0.0, 5.78, 21.91], [-10.26, 8.78, 44.4], [1.43, 4.87, 44.61], [-0.59, 0.63, 43.88], [-8.84, 8.87, 43.63], [-8.63, 10.34, 42.85], [-8.8, 7.7, 42.48], [-0.76, 1.4, 41.93], [-0.27, 2.83, 41.31], [2.88, 3.33, 40.79], [-10.47, 7.35, 40.46], [1.0, 2.67, 40.31], [-8.46, 9.41, 39.21], [-0.83, 0.96, 39.21], [-10.35, 8.71, 38.77], [-7.14, 9.25, 38.28], [-6.76, 10.67, 37.56], [1.57, 4.26, 37.17], [0.91, 1.7, 36.77], [1.29, 3.12, 36.05], [-10.91, 7.51, 35.55], [-8.88, 7.56, 35.12], [2.61, 2.97, 35.12], [-6.88, 9.71, 33.95], [0.75, 1.26, 33.95], [-8.76, 9.01, 33.52], [-0.42, 1.85, 33.02], [-0.04, 3.27, 32.3], [-0.7, 0.71, 31.91], [-9.07, 9.71, 31.51], [2.87, 3.42, 30.8], [-9.33, 7.81, 30.3], [1.7, 4.01, 29.86], [-7.37, 10.98, 29.87], [-0.12, 2.31, 28.76], [-9.21, 9.18, 28.61], [-7.15, 9.33, 28.27], [1.15, 2.14, 27.77], [1.64, 3.57, 27.15], [0.7, 1.12, 26.59], [-7.19, 10.04, 26.2], [-10.84, 7.66, 25.45], [1.44, 4.36, 25.22], [3.27, 3.98, 24.48], [-9.44, 7.76, 24.63], [-3.84, 8.78, 44.4], [-7.56, 8.72, 44.61], [-5.73, 8.34, 43.88], [-6.27, 5.02, 43.63], [-6.07, 6.48, 42.85], [-2.38, 7.7, 42.48], [-5.9, 9.11, 41.93], [-9.26, 6.68, 41.31], [-6.11, 7.19, 40.79], [-4.04, 7.35, 40.46], [-7.99, 6.52, 40.31], [-5.89, 5.55, 39.21], [-5.97, 8.67, 39.21], [-3.93, 8.71, 38.77], [-4.57, 5.4, 38.28], [-4.19, 6.82, 37.56], [-7.42, 8.11, 37.17], [-8.08, 5.55, 36.77], [-7.7, 6.97, 36.05], [-4.49, 7.51, 35.55], [-2.45, 7.56, 35.12], [-6.38, 6.82, 35.12], [-4.31, 5.86, 33.95], [-4.38, 8.97, 33.95], [-6.2, 5.16, 33.52], [-5.56, 9.56, 33.02], [-9.03, 7.12, 32.3], [-5.84, 8.41, 31.91], [-6.5, 5.85, 31.51], [-6.12, 7.27, 30.8], [-2.91, 7.81, 30.3], [-7.29, 7.86, 29.86], [-4.8, 7.13, 29.87], [-9.12, 6.17, 28.72], [-6.65, 5.34, 28.59], [-4.59, 5.49, 28.29], [-7.85, 6.01, 27.74], [-7.36, 7.43, 27.09], [-4.45, 8.83, 26.56], [-4.62, 6.19, 26.22], [-4.41, 7.65, 25.44], [-7.54, 8.21, 25.13], [-5.67, 7.79, 24.43], [-2.98, 7.73, 24.66], [-1.27, 4.93, 44.4], [-5.0, 4.87, 44.61], [-3.16, 4.48, 43.88], [0.15, 5.02, 43.63], [-3.5, 2.63, 42.85], [0.19, 3.85, 42.48], [-3.33, 5.26, 41.93], [-2.84, 6.68, 41.31], [-3.54, 3.33, 40.79], [-1.48, 3.5, 40.46], [-1.57, 6.52, 40.31], [0.53, 5.55, 39.21], [-3.4, 4.81, 39.21], [-1.36, 4.86, 38.77], [-2.01, 1.55, 38.28], [-1.63, 2.97, 37.56], [-4.86, 4.26, 37.17], [-1.66, 5.55, 36.77], [-1.28, 6.97, 36.05], [-1.92, 3.66, 35.55], [0.11, 3.71, 35.12], [-3.81, 2.97, 35.12], [-1.74, 2.0, 33.95], [-1.81, 5.12, 33.95], [0.22, 5.16, 33.52], [-2.99, 5.7, 33.02], [-2.61, 7.12, 32.3], [-3.27, 4.56, 31.91], [-0.08, 5.85, 31.51], [-3.55, 3.42, 30.8], [-0.34, 3.96, 30.3], [-4.72, 4.01, 29.86], [-2.23, 3.27, 29.87], [-2.7, 6.17, 28.75], [-0.23, 5.33, 28.61], [-2.01, 1.63, 28.31], [-1.42, 6.01, 27.77], [-4.79, 3.58, 27.13], [-1.89, 4.99, 26.6], [-2.06, 2.34, 26.26], [-1.84, 3.79, 25.49], [-4.96, 4.36, 25.19], [-3.11, 3.93, 24.48], [-0.43, 3.86, 24.71]], "relaxed_positions_A": [[-5.78, 7.7, 6.59], [-7.7, 9.63, 8.51], [-7.7, 7.7, 9.62], [-5.78, 9.63, 9.62], [-5.78, 7.71, 10.73], [-7.71, 9.63, 12.63], [-5.78, 7.71, 15.86], [-7.7, 9.63, 17.77], [-7.71, 7.71, 18.82], [-5.78, 9.63, 18.83], [-5.78, 7.7, 19.89], [-7.69, 9.6, 21.82], [-1.93, 3.85, 6.59], [-3.85, 5.78, 8.51], [-3.85, 3.85, 9.62], [-1.93, 5.78, 9.62], [-1.93, 3.85, 10.73], [-3.85, 5.78, 12.63], [-1.93, 3.85, 15.86], [-3.85, 5.78, 17.77], [-3.85, 3.85, 18.82], [-1.93, 5.78, 18.83], [-1.92, 3.85, 19.88], [-3.89, 5.78, 21.77], [-1.93, 7.7, 6.59], [-7.7, 5.78, 8.51], [-3.85, 7.7, 9.62], [-5.78, 5.78, 9.62], [-5.78, 3.85, 10.73], [-7.71, 5.78, 12.63], [-5.78, 3.85, 15.86], [-7.71, 5.78, 17.77], [-3.85, 7.71, 18.83], [-5.78, 5.78, 18.81], [-5.78, 3.86, 19.88], [-7.71, 5.78, 21.77], [-9.63, 7.7, 6.59], [0.0, 1.92, 8.51], [-7.7, 11.56, 9.62], [-9.63, 9.63, 9.62], [-9.63, 7.71, 10.73], [0.0, 1.93, 12.63], [-9.63, 7.71, 15.86], [0.0, 1.92, 17.77], [-7.7, 11.55, 18.84], [-9.62, 9.63, 18.83], [-9.63, 7.71, 19.89], [0.03, 1.94, 21.74], [1.93, 3.85, 6.59], [0.0, 5.78, 8.51], [0.0, 3.85, 9.62], [-1.93, 1.92, 9.62], [1.93, 3.85, 10.73], [0.0, 5.78, 12.63], [1.93, 3.85, 15.86], [-0.0, 5.78, 17.76], [-0.0, 3.85, 18.81], [-1.93, 1.92, 18.82], [1.92, 3.85, 19.88], [0.0, 5.77, 21.78], [-10.26, 8.79, 44.35], [1.43, 4.88, 44.56], [-0.59, 0.64, 43.83], [-8.84, 8.88, 43.58], [-8.63, 10.35, 42.8], [-8.8, 7.71, 42.43], [-0.76, 1.42, 41.88], [-0.27, 2.84, 41.26], [2.88, 3.35, 40.74], [-10.47, 7.36, 40.41], [0.99, 2.68, 40.26], [-8.46, 9.42, 39.16], [-0.83, 0.97, 39.16], [-10.35, 8.72, 38.72], [-7.14, 9.27, 38.23], [-6.76, 10.68, 37.51], [1.57, 4.27, 37.12], [0.91, 1.71, 36.72], [1.29, 3.13, 36.0], [-10.91, 7.52, 35.5], [-8.88, 7.57, 35.07], [2.61, 2.98, 35.07], [-6.88, 9.72, 33.9], [0.75, 1.27, 33.9], [-8.76, 9.03, 33.47], [-0.42, 1.86, 32.97], [-0.04, 3.28, 32.25], [-0.7, 0.72, 31.86], [-9.07, 9.72, 31.46], [2.87, 3.43, 30.75], [-9.33, 7.83, 30.25], [1.7, 4.02, 29.81], [-7.37, 10.99, 29.82], [-0.12, 2.31, 28.73], [-9.2, 9.2, 28.57], [-7.15, 9.33, 28.22], [1.14, 2.15, 27.73], [1.63, 3.57, 27.09], [0.67, 1.11, 26.58], [-7.19, 10.04, 26.16], [-10.84, 7.67, 25.41], [1.45, 4.36, 25.16], [3.28, 3.98, 24.44], [-9.44, 7.78, 24.61], [-3.84, 8.79, 44.35], [-7.56, 8.73, 44.56], [-5.73, 8.35, 43.83], [-6.27, 5.03, 43.58], [-6.07, 6.49, 42.8], [-2.38, 7.71, 42.43], [-5.9, 9.12, 41.88], [-9.26, 6.69, 41.26], [-6.11, 7.2, 40.74], [-4.04, 7.36, 40.41], [-7.99, 6.53, 40.26], [-5.89, 5.56, 39.16], [-5.97, 8.68, 39.16], [-3.93, 8.72, 38.72], [-4.57, 5.41, 38.23], [-4.19, 6.83, 37.51], [-7.42, 8.12, 37.12], [-8.08, 5.56, 36.72], [-7.7, 6.98, 36.0], [-4.49, 7.52, 35.5], [-2.45, 7.57, 35.07], [-6.38, 6.83, 35.07], [-4.31, 5.87, 33.9], [-4.38, 8.98, 33.9], [-6.2, 5.17, 33.47], [-5.56, 9.57, 32.97], [-9.03, 7.13, 32.25], [-5.84, 8.42, 31.86], [-6.5, 5.87, 31.46], [-6.12, 7.29, 30.75], [-2.91, 7.83, 30.25], [-7.29, 7.88, 29.81], [-4.8, 7.14, 29.82], [-9.12, 6.18, 28.69], [-6.65, 5.36, 28.56], [-4.58, 5.49, 28.24], [-7.85, 6.02, 27.69], [-7.37, 7.43, 27.04], [-4.45, 8.83, 26.54], [-4.61, 6.2, 26.18], [-4.4, 7.66, 25.4], [-7.53, 8.22, 25.07], [-5.67, 7.8, 24.39], [-2.98, 7.74, 24.63], [-1.27, 4.94, 44.35], [-5.0, 4.88, 44.56], [-3.16, 4.49, 43.83], [0.15, 5.03, 43.58], [-3.5, 2.64, 42.8], [0.19, 3.86, 42.43], [-3.33, 5.27, 41.88], [-2.84, 6.69, 41.26], [-3.54, 3.35, 40.74], [-1.48, 3.51, 40.41], [-1.57, 6.53, 40.26], [0.53, 5.56, 39.16], [-3.4, 4.82, 39.16], [-1.36, 4.87, 38.72], [-2.01, 1.56, 38.23], [-1.63, 2.98, 37.51], [-4.86, 4.27, 37.12], [-1.66, 5.56, 36.72], [-1.28, 6.98, 36.0], [-1.92, 3.67, 35.5], [0.11, 3.72, 35.07], [-3.81, 2.98, 35.07], [-1.74, 2.01, 33.9], [-1.81, 5.13, 33.9], [0.22, 5.17, 33.47], [-2.99, 5.72, 32.97], [-2.61, 7.13, 32.25], [-3.27, 4.57, 31.86], [-0.08, 5.87, 31.46], [-3.55, 3.43, 30.75], [-0.34, 3.97, 30.25], [-4.72, 4.02, 29.81], [-2.23, 3.28, 29.82], [-2.7, 6.18, 28.72], [-0.22, 5.35, 28.57], [-2.01, 1.63, 28.25], [-1.43, 6.02, 27.73], [-4.8, 3.58, 27.08], [-1.9, 4.97, 26.58], [-2.06, 2.34, 26.22], [-1.84, 3.8, 25.45], [-4.95, 4.36, 25.13], [-3.1, 3.94, 24.44], [-0.43, 3.87, 24.67]], "largest_force_eV_per_A": 0.063}, "notes_on_the_results": {"warnings": ["In the slab of TmOI, the elements' potentials have shifted from the bulk's by amounts that differ by 0.31 eV, and their mean places its edges."]}, "run_times": ["structure search with the learned potential PET-MAD and D3 (192 atoms): 532 s on 16 vCPUs (AMD EPYC).", "r²SCAN+rVV10 potentials and edges of a bulk crystal in our DFT code, 2 runs (6 to 11 atoms): 6 to 7 s each on 16 vCPUs (AMD EPYC).", "HSE06 band edges of a bulk crystal in our DFT code (6 atoms): 29 s on 16 vCPUs (AMD EPYC).", "HSE06 band edges of a bulk crystal in our DFT code (11 atoms): 8 s on 16 vCPUs (AMD EPYC).", "r²SCAN+rVV10 relaxation of a slab in our DFT code, 3 runs (60 to 192 atoms): 70 to 900 s each on 16 vCPUs (AMD EPYC, Intel Xeon).", "r²SCAN+rVV10 single point of a slab in our DFT code, 3 runs (60 to 192 atoms): 37 to 371 s each on 16 vCPUs (Intel Xeon)."]}